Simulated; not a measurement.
{"formula": "BaYF6", "space_group": "P-1", "property": "Bader charges", "method": {"name": "r²SCAN, with Bader's analysis of the density", "program": "our DFT code", "known_error": "In our tests on over 100 crystals, our DFT code's and VASP's mean charges of an element differed by 0.01 e in the median, and by about 0.3 e at most, in perchlorates, where our DFT code's match a calculation with all the electrons."}, "notes": ["Sites are numbered by element in the order of the structure's list, and are given only where an element's atoms differ by 0.05 e or more.", "A Bader charge is not an oxidation state: in a salt it's usually smaller, and in an alloy it also counts how the atoms share the space.", "Our own script averages the atoms' charges, and gives any maximum of the density on a bond between two like atoms of a non-metal or metalloid to those atoms.", "The remaining notes are on the crystal's structure and ground state.", "DFT overbinds the F₃⁻ ion. In our test of the free ion, F⁻ and F₂ bind by 1.03 eV in CCSD(T), but by 1.76 in r²SCAN and 1.24 in HSE06. So a crystal that holds it can seem more stable than it is, by about that difference for each ion. In our tests on three salts of Br₃⁻ and I₃⁻, which are measured from the solid halogens, r²SCAN and HSE06 differed by under 0.1 eV, against 0.6 to 0.7 for those of F₃⁻.", "The gap of a halide in r²SCAN is typically 25 to 35% too narrow, by our tests."], "caution": "The crystal's structure or ground state is in some doubt; see the notes after the results.", "values": {"mean_charges_e": {"Ba": 1.75, "Y": 2.41, "F": -0.69}, "charges_of_unlike_sites_e": {"F1": -0.83, "F2": -0.81, "F3": -0.84, "F4": -0.29, "F5": -0.77, "F6": -0.11, "F7": -0.57, "F8": -0.81, "F9": -0.82, "F10": -0.82, "F11": -0.81, "F12": -0.82, "F13": -0.83}, "mean_basin_volumes_Å3": {"Ba": 23.8, "Y": 11.9, "F": 14.1}}, "structure": {"cell": {"a": 7.541, "b": 8.532, "c": 8.686, "alpha": 95.35, "beta": 118.54, "gamma": 95.43}, "sites": [["Ba", "2i", 0.2232, 0.4278, 0.242], ["Ba", "2i", 0.2551, 0.318, 0.7505], ["Y", "2i", 0.2757, 0.9029, 0.2115], ["Y", "2i", 0.3229, 0.7683, 0.7327], ["F", "1a", 0, 0, 0], ["F", "1f", 0.5, 0, 0.5], ["F", "2i", 0.0154, 0.6829, 0.1027], ["F", "2i", 0.0422, 0.1809, 0.3684], ["F", "2i", 0.0729, 0.5749, 0.6803], ["F", "2i", 0.09, 0.0014, 0.3925], ["F", "2i", 0.1584, 0.7989, 0.4337], ["F", "2i", 0.277, 0.8142, 0.9646], ["F", "2i", 0.3551, 0.5595, 0.5726], ["F", "2i", 0.3829, 0.0303, 0.7632], ["F", "2i", 0.3644, 0.1622, 0.2264], ["F", "2i", 0.4358, 0.6996, 0.2934], ["F", "2i", 0.4766, 0.386, 0.0876]], "relaxed_in": "r²SCAN", "starting_structure": "a guess, made by putting other elements into another crystal's structure, and relaxing or resizing it with learned potentials"}, "ground_state": {"method": "r²SCAN", "program": "our DFT code", "energy_above_hull_meV_per_atom": 81, "magnetic_order": "none"}, "notes_on_the_results": {"notes": ["The remaining notes are on the crystal's structure and ground state.", "The crystal's relaxation moved far from the starting structure."]}, "run_times": {"this_property": ["Our DFT code, r²SCAN single point with Bader charges (32 atoms, 100 k-points): 29 s on 16 vCPUs (AMD EPYC)."]}}